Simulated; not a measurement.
{"formula": "GdYO3", "space_group": "Pnma", "property": "magnetic ordering temperature, exchange couplings and magnons", "method": {"name": "r²SCAN fit to collinear orders' energies, with a classical Monte Carlo", "program": "The DFT code and UppASD 6.0.2", "known_error": "Our tests had too few crystals with such spins to give its error."}, "notes": ["The couplings are from the energies of collinear orders, with the relaxed crystal held. 15 runs were made, in cells of up to 40 atoms. The k-meshes have 16 to 36 points.", "The magnons are from linear spin-wave theory without anisotropy.", "The Curie–Weiss temperature is much rougher than an ordering temperature, and can have the wrong sign where couplings compete.", "A coupling's neighbours are the number of such pairs that an atom of its first site has, on average.", "With the same couplings, quantum spins S would have mean-field and Curie–Weiss temperatures (S + 1)/S times as large as these classical ones.", "The model leaves out the spins' dipolar energy, which matters where they order at a few kelvin.", "The remaining notes are on the crystal's structure and ground state.", "The gap in r²SCAN is typically 20 to 30% too narrow, by our tests.", "r²SCAN can choose the wrong magnetic order, or give one to a crystal that really has none."], "caution": "The crystal's structure or ground state is in some doubt; see the notes after the results.", "structure": {"cell": {"a": 5.955, "b": 8.471, "c": 5.694}, "sites": [["Gd", "4c", 0.0531, 0.25, 0.4785], ["Y", "4a", 0, 0, 0], ["O", "4c", 0.4221, 0.25, 0.6492], ["O", "8d", 0.1911, 0.5802, 0.688]], "relaxed_in": "r²SCAN", "starting_structure": "a guess, made by putting other elements into another crystal's structure, and relaxing or resizing it with learned potentials"}, "values": {"neel_temperature_K": 3.8, "mean_field_temperature_K": 5.1, "curie_weiss_temperature_K": -4.4, "model_keeps_the_order": true, "magnon_bandwidth_meV": 0.39, "fastest_magnon_speed_km_per_s": 0.15, "mean_spins_with_what_they_induce_μB": {"Gd": 7.0}, "chief_couplings": [{"pair": "Gd–Gd", "distance_Å": 3.95, "neighbours": 2, "spins": "opposed", "J_meV": -0.24}, {"pair": "Gd–Gd", "distance_Å": 4.29, "neighbours": 2, "spins": "opposed", "J_meV": -0.22}, {"pair": "Gd–Gd", "distance_Å": 4.29, "neighbours": 2, "spins": "opposed", "J_meV": -0.16}, {"pair": "Gd–Gd", "distance_Å": 5.62, "neighbours": 4, "spins": "parallel", "J_meV": 0.0}, {"pair": "Gd–Gd", "distance_Å": 5.69, "neighbours": 2, "spins": "parallel", "J_meV": 0.01}, {"pair": "Gd–Gd", "distance_Å": 5.96, "neighbours": 2, "spins": "parallel", "J_meV": 0.01}, {"pair": "Gd–Gd", "distance_Å": 6.25, "neighbours": 4, "spins": "parallel", "J_meV": 0.01}]}, "ground_state": {"method": "r²SCAN", "program": "dft", "energy_above_hull_meV_per_atom": 76, "magnetic_order": "antiferromagnetic"}, "notes_on_the_results": {"notes": ["They are fitted to E = −Σ J e·e over pairs of unit vectors, so a positive J favours parallel spins. There are 7 couplings, out to 6.3 Å, which take in those of longer bonds. The fit misses the energies by 0.00 meV per spin, where those energies span 1.2 meV per spin.", "All of one atom's couplings add up to: Gd +1.33 meV. In such a sum each counts as positive where it favours this order. In the model, parallel spins lie 1.2 meV per spin above this order, with the structure held.", "In the model this order is stable against every small turn, so no spiral, canting or other order lies lower.", "The remaining notes are on the crystal's structure and ground state.", "Another structure of this formula, one built by analogy with a form of GdErO₃, in space group C2, lies 73 meV per atom below the crystal."]}, "run_times": {"this_property": ["r²SCAN single point, 4 runs (20 atoms, 36 k-points, spin-polarised): 22 to 32 s each on 4 vCPUs (AMD EPYC), summing to 1.8 min.", "r²SCAN single point, 11 runs (40 atoms, spin-polarised): from 14 s to 30 s (both of those: 16 k-points) on 16 vCPUs, summing to 4.1 min.", "UppASD, classical Heisenberg Monte Carlo temperature scan with the model's ground state and spin waves (4 spins and 36 couplings per cell, supercells of some thousands of spins): 17 s on 16 vCPUs (AMD EPYC).", "Together these used 77 vCPU-minutes."]}}